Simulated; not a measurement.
{"material": "Fm-3m ThO₂(110) on Pnnm OsSb₂(110)", "family": "junctions of semiconductors and insulators", "design": {"substrate": "OsSb2", "film": "ThO2", "fit": 1}, "method": "One abrupt interface between two stoichiometric slabs in vacuum, at 0 K, with the film strained to the substrate. Indices are on the axes of each space group's standard setting. Each crystal was relaxed beforehand in r²SCAN+rVV10 in VASP. The learned potential PET-MAD ranked its faces and endings, and with D3 chose the arrangement, and but for magnetic metals and some other magnets set the film's thinning and inner displacements and each slab's far face, which DFT holds as they are. r²SCAN+rVV10 in our DFT code (PAW, 480 eV, dipole correction) relaxed up to 6 Å on each side of the interface, and the same atoms of each slab alone, for up to three pairs of endings. The values are those of the pair with the highest work of separation less the cost of its two cuts, which is the potential's less what the bare slabs gain in DFT. Band edges are those of the unstrained bulk crystals in HSE06, plus any spin–orbit shift from r²SCAN in VASP, lined up by the atoms' potentials in each slab's middle, and followed to the interface along any field there.", "check_against_measurements": {"summary": "The valence offsets were compared with published measurements on 103 pairs, whatever face was measured, and the conduction offsets on 40, many of them derived from measured gaps. They were 0.91 and 0.93 eV off (root mean square). Half of the valence offsets were within 0.38 eV, but 19 missed by over 1 eV, and the worst by 3.9 eV. Sorted afterwards, those with a face that is said to be made neutral by a partly filled plane, or with a warning of a field, did no better than predicting no change, and those with a gap of over 6 eV were about 1.2 eV off. The work and the dipole are unchecked. About a fifth of the library was added after this comparison: most of its magnets, ordered alloys and semimetals, every crystal of over 24 atoms, and those with Pr, Nd or a noble gas.", "properties": {"valence offset": {"bar": "missed, with a mean error in a change of 0.92 eV, against a bar of 0.35 and 1.76 for predicting no change", "least_change_taken_as_resolved": "0.95 eV"}, "conduction offset": {"bar": "missed, with a mean error in a change of 0.70 eV, against a bar of 0.35 and 1.42 for predicting no change", "least_change_taken_as_resolved": "0.95 eV"}}}, "known_limit": "Our DFT code often warns that a k-mesh, which is shifted off Γ, lacks the crystal's symmetry. For 107 bulk crystals with that warning, the HSE06 gaps were within 0.1 eV of VASP's. Its effect on the slabs is untested.", "warnings": ["Nothing tests how far the two crystals would react in time, or whether this interface could be grown. Other faces, endings or oxygen contents can give very different values."], "caution": "Some of these results are doubtful; see the notes after them.", "substrate": {"formula": "OsSb2", "space_group": "Pnnm", "lattice_lengths_A": [5.95, 6.703, 3.226], "face": "(110)", "cells_in_the_ending": 1, "outer_planes_before_relaxing": "Sb, Sb at 1.3 Å, Os₂ at 2.0 Å, Sb at 2.8 Å", "on_the_relaxed_bare_face": "each element's outermost atom lies at a depth of 0.0 Å for Sb and 1.6 Å for Os", "hse06_gap_eV": 0.88, "r2scan_rvv10_gap_without_spin_orbit_coupling_eV": 0.51, "spin_orbit_coupling_included": true, "bare_ionisation_energy_eV": 5.15, "bare_electron_affinity_eV": 4.27}, "film": {"formula": "ThO2", "space_group": "Fm-3m", "lattice_lengths_A": [5.59, 5.59, 5.59], "face": "(110)", "cells_in_the_ending": 1, "outer_planes_before_relaxing": "ThO₂, ThO₂ at 2.0 Å", "on_the_relaxed_bare_face": "each element's outermost atom lies at a depth of 0.0 Å for O and 0.1 Å for Th", "note": "The lattice lengths are the unstrained crystal's, and the bare levels the strained film's.", "hse06_gap_eV": 6.03, "r2scan_rvv10_gap_without_spin_orbit_coupling_eV": 4.88, "spin_orbit_coupling_included": true, "bare_ionisation_energy_eV": 5.72, "bare_electron_affinity_eV": -0.31}, "fit": "4 cells of ThO₂(110) on 3 of OsSb₂(110), with [1-11] along [1-11], in 86.7 Å² and 210 atoms; the film is strained by −0.1% and −1.8% in the plane and +1.0% along its normal", "values": {"valence_offset_eV": -2.18, "conduction_offset_eV": 2.97, "work_of_separation_J_per_m2": 0.66, "shortest_distance_across_A": 2.06, "interface_dipole_eV": -1.61, "alignment": "straddling (type I), with the lower conduction edge in OsSb₂ and the higher valence edge in OsSb₂"}, "standard_errors": {}, "definitions": {"valence_offset_eV": "The film's valence edge less the substrate's.", "conduction_offset_eV": "The film's conduction edge less the substrate's.", "work_of_separation_J_per_m2": "The energy to part the interface into two relaxed slabs, with the film still strained.", "shortest_distance_across_A": "The shortest distance between an atom of the substrate and one of the film.", "interface_dipole_eV": "How far joining raises the film's levels against the substrate's, from where a common vacuum level puts them."}, "search": ["the learned potential PET-MAD, with D3's dispersion, relaxed 32 placings, and has a work of separation of 0.61 J/m² for this one", "OsSb₂ ends, before relaxing and in one cell of its face, in Sb, Sb at 1.3 Å, Os₂ at 2.0 Å, Sb at 2.8 Å", "ThO₂ ends, before relaxing and in one cell of its face, in ThO₂, ThO₂ at 2.0 Å"], "other_endings": [], "bonding": "shortest distance across 2.06 Å (O–Sb, the film's atom first); contacts within 1.17 times their covalent radii and 0.7 Å of both atoms' shortest: O–Sb 1.2 per nm² at 2.06 Å, Th–Sb 5.8 per nm² at 3.37–3.78 Å", "structure": {"cell_A": [[3.226, 8.963, 0.0], [-9.677, 0.0, 0.0], [0.0, 0.0, 56.0]], "symbols": "Sb Sb Os Os Sb Sb Sb Sb Os Os Sb Sb Sb Sb Os Os Sb Sb Sb Sb Os Os Sb Sb Sb Sb Os Os Sb Sb Sb Sb Os Os Sb Sb Sb Sb Os Os Sb Sb Sb Sb Os Os Sb Sb Sb Sb Os Os Sb Sb Sb Sb Os Os Sb Sb Sb Sb Os Os Sb Sb Sb Sb Os Os Sb Sb Sb Sb Os Os Sb Sb Sb Sb Os Os Sb Sb Sb Sb Os Os Sb Sb Th O O Th O O Th O O Th O O Th O O Th O O Th O O Th O O Th O O Th O O Th O O Th O O Th O O Th O O Th O O Th O O Th O O Th O O Th O O Th O O Th O O Th O O Th O O Th O O Th O O Th O O Th O O Th O O Th O O Th O O Th O O Th O O Th O O Th O O Th O O Th O O Th O O Th O O Th O O Th O O", "substrate_atoms": 90, "positions_from_the_learned_potential_A": [[-6.45, 3.89, 7.17], [-4.84, 8.83, 8.12], [-6.45, 6.88, 8.9], [-4.84, 2.43, 8.8], [-4.84, 4.96, 9.72], [-6.45, 1.86, 10.85], [-6.45, 7.96, 11.27], [-4.84, 4.85, 12.54], [-6.45, 2.89, 13.33], [-4.84, 7.37, 13.33], [-4.84, 0.92, 14.11], [-6.45, 6.82, 15.37], [-6.45, 3.97, 15.73], [-4.84, 0.9, 16.99], [-6.45, 7.9, 17.78], [-4.84, 3.42, 17.78], [-4.84, 5.93, 18.56], [-6.45, 2.87, 19.82], [-6.45, 0.02, 20.18], [-4.84, 5.92, 21.44], [-6.45, 3.95, 22.23], [-4.84, 8.43, 22.23], [-4.84, 1.98, 23.01], [-6.45, 7.79, 24.27], [-6.44, 4.95, 24.71], [-4.82, 1.84, 25.76], [-6.51, 0.04, 26.66], [-4.82, 4.32, 26.77], [-4.82, 6.92, 27.48], [-6.53, 2.74, 28.18], [-3.23, 3.89, 7.17], [-1.61, 8.83, 8.12], [-3.23, 6.88, 8.9], [-1.62, 2.43, 8.8], [-1.61, 4.96, 9.72], [-3.23, 1.86, 10.85], [-3.23, 7.96, 11.27], [-1.61, 4.85, 12.54], [-3.23, 2.89, 13.33], [-1.61, 7.37, 13.33], [-1.61, 0.92, 14.11], [-3.23, 6.82, 15.37], [-3.23, 3.97, 15.73], [-1.61, 0.9, 16.99], [-3.23, 7.9, 17.78], [-1.61, 3.42, 17.78], [-1.61, 5.93, 18.56], [-3.23, 2.87, 19.82], [-3.23, 0.02, 20.18], [-1.61, 5.92, 21.44], [-3.23, 3.95, 22.23], [-1.61, 8.43, 22.23], [-1.61, 1.98, 23.01], [-3.23, 7.86, 24.3], [-3.23, 4.99, 24.71], [-1.5, 1.9, 25.83], [-3.16, 0.06, 26.68], [-1.63, 4.42, 26.77], [-1.62, 7.06, 27.61], [-3.15, 2.72, 28.27], [-0.0, 3.89, 7.17], [1.61, 8.83, 8.12], [-0.0, 6.88, 8.9], [-8.07, 2.43, 8.8], [1.61, 4.96, 9.72], [-0.0, 1.86, 10.85], [-0.0, 7.96, 11.27], [1.61, 4.85, 12.54], [-0.0, 2.89, 13.33], [1.61, 7.37, 13.33], [-8.06, 0.92, 14.11], [-0.0, 6.82, 15.37], [-0.0, 3.97, 15.73], [-8.06, 0.9, 16.99], [-0.0, 7.9, 17.78], [-8.06, 3.42, 17.78], [1.61, 5.93, 18.56], [-0.0, 2.87, 19.82], [-0.0, 0.02, 20.18], [1.61, 5.92, 21.44], [-0.0, 3.95, 22.23], [1.61, 8.43, 22.23], [-8.06, 1.98, 23.01], [0.01, 7.87, 24.32], [-0.01, 5.01, 24.71], [-8.18, 1.9, 25.82], [-6.43, 8.8, 26.6], [-8.08, 4.42, 26.74], [1.64, 7.01, 27.65], [0.0, 3.95, 28.74], [1.56, 5.16, 48.73], [2.4, 7.35, 48.83], [-5.75, 5.22, 48.83], [-4.9, 4.04, 47.03], [-7.32, 4.07, 46.92], [0.75, 6.26, 46.92], [1.55, 5.16, 44.91], [2.36, 7.41, 44.93], [-5.71, 5.16, 44.93], [-4.9, 4.04, 42.94], [-7.32, 4.05, 42.94], [0.74, 6.28, 42.94], [1.55, 5.16, 40.94], [2.36, 7.41, 40.94], [-5.71, 5.16, 40.94], [-4.9, 4.04, 38.95], [-7.32, 4.05, 38.95], [0.74, 6.28, 38.95], [1.55, 5.16, 36.95], [2.36, 7.41, 36.95], [-5.71, 5.16, 36.95], [-4.9, 4.05, 34.96], [-7.32, 4.05, 34.97], [0.75, 6.28, 34.98], [1.55, 5.17, 32.88], [2.35, 7.44, 32.95], [-5.69, 5.16, 33.0], [-4.89, 4.05, 31.12], [-7.26, 4.01, 31.13], [0.69, 6.33, 31.08], [-4.89, 7.4, 48.73], [-7.27, 0.62, 48.83], [-2.52, 7.46, 48.83], [-1.67, 6.28, 47.03], [-4.1, 6.31, 46.92], [-5.7, 8.5, 46.92], [-4.9, 7.4, 44.91], [-7.32, 0.69, 44.93], [-2.48, 7.4, 44.93], [-1.67, 6.28, 42.94], [-4.09, 6.29, 42.94], [-5.71, 8.52, 42.94], [-4.9, 7.4, 40.94], [-7.32, 0.69, 40.94], [-2.48, 7.4, 40.94], [-1.67, 6.28, 38.95], [-4.09, 6.29, 38.95], [-5.71, 8.52, 38.95], [-4.9, 7.4, 36.95], [-7.32, 0.69, 36.95], [-2.48, 7.4, 36.95], [-1.67, 6.28, 34.96], [-4.09, 6.3, 34.98], [-5.72, 8.51, 34.98], [-4.9, 7.41, 32.86], [-7.33, 0.69, 33.0], [-2.48, 7.38, 32.97], [-1.67, 6.3, 31.09], [-4.06, 6.25, 31.05], [-5.74, 8.59, 31.06], [-1.67, 2.92, 48.73], [-0.82, 5.11, 48.83], [0.71, 2.98, 48.83], [-8.12, 1.8, 47.03], [-0.87, 1.83, 46.92], [-2.47, 4.02, 46.92], [-1.67, 2.92, 44.91], [-0.87, 5.17, 44.93], [0.75, 2.92, 44.93], [-8.12, 1.8, 42.94], [-0.87, 1.81, 42.94], [-2.48, 4.04, 42.94], [-1.67, 2.92, 40.94], [-0.87, 5.17, 40.94], [0.74, 2.92, 40.94], [-8.12, 1.8, 38.95], [-0.87, 1.81, 38.95], [-2.48, 4.04, 38.95], [-1.67, 2.92, 36.95], [-0.87, 5.17, 36.95], [0.74, 2.92, 36.95], [-8.12, 1.8, 34.97], [-0.87, 1.81, 34.98], [-2.48, 4.04, 34.98], [-1.67, 2.92, 32.88], [-0.87, 5.19, 32.99], [0.74, 2.9, 32.99], [-8.13, 1.81, 31.13], [-0.85, 1.74, 31.08], [-2.53, 4.11, 31.12], [-4.89, 0.68, 48.73], [-4.05, 2.87, 48.83], [-2.52, 0.74, 48.83], [1.56, 8.52, 47.03], [-0.87, 8.55, 46.92], [-5.7, 1.78, 46.92], [-4.9, 0.68, 44.91], [-4.09, 2.93, 44.93], [-2.48, 0.68, 44.93], [1.55, 8.53, 42.94], [-0.87, 8.53, 42.94], [-5.71, 1.8, 42.94], [-4.9, 0.68, 40.94], [-4.09, 2.93, 40.94], [-2.48, 0.68, 40.94], [1.55, 8.53, 38.95], [-0.87, 8.53, 38.95], [-5.71, 1.8, 38.95], [-4.9, 0.68, 36.95], [-4.09, 2.93, 36.95], [-2.48, 0.68, 36.95], [1.56, 8.53, 34.96], [-0.87, 8.53, 34.98], [-5.71, 1.8, 34.98], [-4.89, 0.68, 32.89], [-4.09, 2.96, 33.0], [-2.47, 0.65, 32.98], [1.55, 8.51, 31.07], [-0.82, 8.48, 31.08], [-5.75, 1.87, 31.17]], "relaxed_positions_A": [[-6.45, 3.89, 7.17], [-4.84, 8.83, 8.12], [-6.45, 6.88, 8.9], [-4.84, 2.43, 8.8], [-4.84, 4.96, 9.72], [-6.45, 1.86, 10.85], [-6.45, 7.96, 11.27], [-4.84, 4.85, 12.54], [-6.45, 2.89, 13.33], [-4.84, 7.37, 13.33], [-4.84, 0.92, 14.11], [-6.45, 6.82, 15.37], [-6.45, 3.97, 15.73], [-4.84, 0.9, 16.99], [-6.45, 7.9, 17.78], [-4.84, 3.42, 17.78], [-4.84, 5.93, 18.56], [-6.45, 2.87, 19.82], [-6.45, 0.02, 20.18], [-4.84, 5.92, 21.44], [-6.45, 3.95, 22.23], [-4.84, 8.43, 22.23], [-4.84, 1.98, 23.01], [-6.45, 7.81, 24.25], [-6.4, 4.97, 24.68], [-4.75, 1.9, 25.82], [-6.5, 0.09, 26.63], [-4.8, 4.39, 26.82], [-4.8, 6.99, 27.47], [-6.54, 2.71, 28.11], [-3.23, 3.89, 7.17], [-1.61, 8.83, 8.12], [-3.23, 6.88, 8.9], [-1.62, 2.43, 8.8], [-1.61, 4.96, 9.72], [-3.23, 1.86, 10.85], [-3.23, 7.96, 11.27], [-1.61, 4.85, 12.54], [-3.23, 2.89, 13.33], [-1.61, 7.37, 13.33], [-1.61, 0.92, 14.11], [-3.23, 6.82, 15.37], [-3.23, 3.97, 15.73], [-1.61, 0.9, 16.99], [-3.23, 7.9, 17.78], [-1.61, 3.42, 17.78], [-1.61, 5.93, 18.56], [-3.23, 2.87, 19.82], [-3.23, 0.02, 20.18], [-1.61, 5.92, 21.44], [-3.23, 3.95, 22.23], [-1.61, 8.43, 22.23], [-1.61, 1.98, 23.01], [-3.23, 7.89, 24.29], [-3.22, 5.0, 24.72], [-1.57, 1.92, 25.91], [-3.18, -0.08, 26.58], [-1.56, 4.49, 26.79], [-1.63, 7.09, 27.58], [-3.02, 3.14, 28.59], [-0.0, 3.89, 7.17], [1.61, 8.83, 8.12], [-0.0, 6.88, 8.9], [-8.07, 2.43, 8.8], [1.61, 4.96, 9.72], [-0.0, 1.86, 10.85], [-0.0, 7.96, 11.27], [1.61, 4.85, 12.54], [0.0, 2.89, 13.33], [1.61, 7.37, 13.33], [-8.06, 0.92, 14.11], [0.0, 6.82, 15.37], [0.0, 3.97, 15.73], [-8.06, 0.9, 16.99], [0.0, 7.9, 17.78], [-8.06, 3.42, 17.78], [1.61, 5.93, 18.56], [0.0, 2.87, 19.82], [0.0, 0.02, 20.18], [1.61, 5.92, 21.44], [0.0, 3.95, 22.23], [1.61, 8.43, 22.23], [-8.06, 1.98, 23.01], [0.0, 7.83, 24.27], [0.0, 5.0, 24.66], [-8.18, 1.92, 25.79], [-6.45, 8.85, 26.56], [-8.06, 4.46, 26.66], [1.65, 7.0, 27.56], [0.13, 4.03, 28.72], [1.18, 5.23, 48.63], [2.03, 7.41, 48.73], [-6.12, 5.29, 48.73], [-5.27, 4.11, 46.93], [-7.7, 4.14, 46.81], [0.38, 6.33, 46.81], [1.18, 5.23, 44.8], [1.99, 7.48, 44.82], [-6.08, 5.22, 44.82], [-5.27, 4.11, 42.83], [-7.69, 4.12, 42.83], [0.37, 6.34, 42.83], [1.18, 5.23, 40.84], [1.99, 7.48, 40.84], [-6.08, 5.22, 40.84], [-5.27, 4.11, 38.84], [-7.69, 4.12, 38.84], [0.37, 6.34, 38.84], [1.18, 5.23, 36.85], [1.99, 7.48, 36.85], [-6.08, 5.22, 36.85], [-5.27, 4.12, 34.88], [-7.7, 4.11, 34.87], [0.34, 6.33, 34.83], [1.14, 5.24, 32.8], [1.95, 7.48, 32.84], [-6.12, 5.23, 32.91], [-5.37, 4.15, 31.02], [-7.65, 4.1, 30.98], [0.3, 6.38, 30.88], [-5.27, 7.47, 48.63], [-7.65, 0.69, 48.73], [-2.89, 7.53, 48.73], [-2.04, 6.35, 46.93], [-4.47, 6.38, 46.81], [-6.07, 8.57, 46.81], [-5.27, 7.47, 44.8], [-7.69, 0.75, 44.82], [-2.85, 7.46, 44.82], [-2.05, 6.35, 42.83], [-4.47, 6.36, 42.83], [-6.08, 8.58, 42.83], [-5.27, 7.47, 40.84], [-7.69, 0.76, 40.84], [-2.85, 7.46, 40.84], [-2.05, 6.35, 38.84], [-4.47, 6.36, 38.84], [-6.08, 8.58, 38.84], [-5.27, 7.47, 36.85], [-7.69, 0.76, 36.85], [-2.85, 7.46, 36.85], [-2.06, 6.35, 34.87], [-4.46, 6.36, 34.86], [-6.1, 8.58, 34.87], [-5.28, 7.47, 32.82], [-7.71, 0.75, 32.92], [-2.83, 7.49, 32.87], [-2.04, 6.45, 30.94], [-4.38, 6.24, 31.06], [-6.11, 8.63, 30.96], [-2.04, 2.99, 48.63], [-1.2, 5.17, 48.73], [0.33, 3.05, 48.73], [-8.49, 1.87, 46.93], [-1.24, 1.9, 46.81], [-2.84, 4.08, 46.81], [-2.04, 2.99, 44.8], [-1.24, 5.24, 44.82], [0.37, 2.98, 44.82], [-8.5, 1.87, 42.83], [-1.24, 1.88, 42.83], [-2.85, 4.1, 42.83], [-2.05, 2.99, 40.84], [-1.24, 5.24, 40.84], [0.37, 2.98, 40.84], [-8.5, 1.87, 38.84], [-1.24, 1.88, 38.84], [-2.85, 4.1, 38.84], [-2.05, 2.99, 36.85], [-1.24, 5.24, 36.85], [0.37, 2.98, 36.85], [-8.49, 1.87, 34.89], [-1.24, 1.88, 34.83], [-2.84, 4.1, 34.86], [-2.02, 2.95, 32.82], [-1.33, 5.21, 32.77], [0.38, 2.97, 32.88], [-8.49, 1.82, 31.04], [-1.21, 1.8, 30.98], [-2.94, 4.1, 30.42], [-5.27, 0.75, 48.63], [-4.42, 2.93, 48.73], [-2.89, 0.8, 48.73], [1.18, 8.59, 46.93], [-1.24, 8.62, 46.81], [-6.07, 1.84, 46.81], [-5.27, 0.75, 44.8], [-4.46, 2.99, 44.82], [-2.85, 0.74, 44.82], [1.18, 8.59, 42.83], [-1.24, 8.6, 42.83], [-6.08, 1.86, 42.83], [-5.27, 0.75, 40.84], [-4.47, 3.0, 40.84], [-2.85, 0.74, 40.84], [1.18, 8.59, 38.84], [-1.24, 8.6, 38.84], [-6.08, 1.86, 38.84], [-5.27, 0.75, 36.85], [-4.47, 3.0, 36.85], [-2.85, 0.74, 36.85], [1.17, 8.59, 34.87], [-1.23, 8.59, 34.88], [-6.06, 1.88, 34.85], [-5.25, 0.76, 32.82], [-4.39, 3.09, 32.81], [-2.84, 0.74, 32.88], [1.19, 8.59, 30.96], [-1.17, 8.57, 30.98], [-6.14, 1.95, 31.08]], "largest_force_eV_per_A": 0.077}, "notes_on_the_results": {"warnings": ["Alone, the slab of OsSb₂ has states deep in its gap, as a face that isn't fully reconstructed does. Its bare levels, the dipole and the work may therefore be far from a real surface's, and so may the line-up where the crystals hardly bond.", "The joined cell has next to no gap in r²SCAN, so the offsets depend on how the states there are filled.", "The joined cell has rearranged, moving an atom of Sb in OsSb₂ by 1.4 Å, and another search could end elsewhere."]}, "run_times": ["structure search with the learned potential PET-MAD and D3 (210 atoms): 341 s on 16 vCPUs (AMD EPYC).", "r²SCAN+rVV10 potentials and edges of a bulk crystal in our DFT code, 2 runs (3 to 6 atoms): 4 s each on 16 vCPUs (AMD EPYC).", "HSE06 band edges of a bulk crystal in our DFT code, 2 runs (3 to 6 atoms): 6 to 11 s each on 16 vCPUs (AMD EPYC).", "r²SCAN+rVV10 relaxation of a slab in our DFT code, 5 runs (90 to 210 atoms): 50 to 4,214 s each on 16 vCPUs (AMD EPYC, Intel Xeon).", "r²SCAN+rVV10 single point of a slab in our DFT code (210 atoms): 468 s on 60 vCPUs (Intel Xeon).", "r²SCAN+rVV10 single point of a slab in our DFT code, 2 runs (90 to 120 atoms): 131 to 151 s each on 16 vCPUs (Intel Xeon)."]}